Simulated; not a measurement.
{"formula": "KRaAs", "space_group": "Pnma", "property": "orbital make-up of the electronic states", "method": {"name": "r²SCAN+rVV10, with Löwdin's projections of the states", "program": "our DFT code", "known_error": "In our tests on 61 crystals, our DFT code and VASP agreed within 0.05 eV on a centre and 1 point on a share nine times in ten, but another choice of orbitals often changes a share by 10 to 60% of itself, and typically moves a centre by 0.1 eV, or by 0.3 for an early metal's d and 0.7 for a metal's p."}, "notes": ["Our DFT code projects the states on free atoms' orbitals, made orthogonal by Löwdin's method, and our own script averages over energy, so counts and shares are approximate.", "A shell's centre is the mean energy of the middle 80% of its filled states, over all its element's atoms, and its marks are the means around their 10% and 90% points. Its count includes its share of the bonds, so a formally empty shell has one too.", "Energies are from the valence-band top, and states are counted down to −17 eV. A shell may have gaps between its marks, so its centre is a mean and needn't be a level. Weight in a distant band can pull a mark far out, and the centre too.", "The shares of the highest filled and the lowest empty state are means over any states that are degenerate with them. Those within 0.3 eV can differ, since a flatter band nearby can outweigh that state.", "The empty d shell of Ra is projected on for the shares, and not for the counts.", "The d shell of Ra is wide enough to take in part of the neighbours' states, so its weight in the filled states can be too high.", "The values leave out spin–orbit coupling.", "The remaining notes are on the crystal's structure and ground state.", "Nearly all the compounds of Ra from which the hull is built are copies of like elements' compounds, so a missing competing phase is likelier than usual."], "caution": "Some of these results are doubtful; see the notes after them.", "values": {"filled_shells": {"K 3p": {"electrons_per_atom": 6.0, "centre_eV": -14.63, "lower_mark_eV": -14.7, "upper_mark_eV": -14.5}, "As 4s": {"electrons_per_atom": 1.8, "centre_eV": -8.55, "lower_mark_eV": -9.8, "upper_mark_eV": -8.4}, "As 4p": {"electrons_per_atom": 4.9, "centre_eV": -0.64, "lower_mark_eV": -1.3, "upper_mark_eV": -0.2}}, "shares_within_0.3_eV_of_the_valence_band_top_percent": {"As 4p": 83, "Ra 6d": 10, "the rest": 7}, "shares_within_0.3_eV_of_the_conduction_band_bottom_percent": {"As 4s": 21, "As 4p": 6, "Ra 6d": 3, "the rest": 71}, "shares_of_the_highest_filled_state_percent": {"As 4p": 84, "Ra 6d": 10, "the rest": 6}, "shares_of_the_lowest_empty_state_percent": {"As 4s": 23, "Ra 6d": 1, "the rest": 77}}, "structure": {"cell": {"a": 11.225, "b": 5.615, "c": 7.965}, "sites": [["K", "4c", 0.1053, 0.25, 0.0153], ["Ra", "4c", 0.1398, 0.25, 0.5132], ["As", "4c", 0.3751, 0.25, 0.7734]], "relaxed_in": "r²SCAN+rVV10", "starting_structure": "a guess, made by putting other elements into another crystal's structure, with its cell estimated from like compounds, by learned potentials and a fit to DFT's volumes"}, "ground_state": {"method": "r²SCAN+rVV10", "program": "our DFT code", "energy_above_hull_meV_per_atom": 0, "magnetic_order": "none"}, "notes_on_the_results": {"notes": ["The highest energy at which K 3p holds most of the states is −14.52 eV, and the next band begins 2.40 eV above that.", "The rest of the states lies in shells that aren't named, such as most elements' outer s, or in no orbital, as between the atoms. At the conduction-band bottom it is so large that the named shells are a poor description. Most metals' empty p shells aren't projected on, so their neighbours' counts and shares take in part of that weight.", "The remaining notes are on the crystal's structure and ground state.", "At its size, the gap in r²SCAN+rVV10 is typically 20 to 40% too narrow, by our tests, and can be under half the real one."]}, "run_times": {"this_property": ["Our DFT code, r²SCAN+rVV10 single point with density of states, 2 runs (12 atoms, 60 k-points, 350-point k-mesh for the density of states): 53 to 66 s each on 16 vCPUs (Intel Xeon).", "Of these, the runs added for the analysis of the shells (methods run: r²SCAN+rVV10) used 14 vCPU-minutes.", "Of these, the runs added for the analysis of the band edges (methods run: r²SCAN+rVV10) used 18 vCPU-minutes.", "A calculation may also rest on runs that weren't added for it."]}}